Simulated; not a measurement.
{"series": "Local modes of v_O–H_i(-2) across hosts", "what_changes": "the host", "about": "These values are gathered from the members' own records, and the series may have further members that aren't given here. A pair of members is compared in the methods that have both. The methods disagree on it if two put it in opposite orders, each by more than any stated margin, and it's otherwise too close to tell if one is within that margin. Signs are counted likewise. A percentage is null where the mean size is within the margin. Agreement between methods doesn't show that they're right.", "quantities": [{"quantity": "the harmonic wavenumber of the highest local vibrational mode of the defect's light atoms and their neighbours, in cm⁻¹", "methods_and_checks": ["Plane-wave PAW DFT in VASP, by finite displacements, in cells of 64 to 224 sites. Each method relaxes the defect itself, on one fixed lattice. A mode counts as local only outside the host's phonon bands, so a defect with none may still vibrate faster than one whose mode lies in a gap between them. Another method's value is for the mode that is highest in r²SCAN, though it may not be that method's own highest. It's r²SCAN's value times their ratio, which may be from a smaller cell or fewer k-points. A small v is a vacancy. For modes of H, r²SCAN passed a check against 43 measured lines, mostly stretches, in Si, Ge, III–V and II–VI compounds and oxides. Taking the anharmonic fundamental where one is given, it was 3.3% off on average and 12% at worst, and its changes between defects in one host were 15% off, with the right sign in all 61 that were over 3%. Ten of those stretches have only a harmonic value, which was 5% too high on average. With the same anharmonic shifts, HSE06 was about 4% off (mostly too high), PBEsol 6% (mostly too low) and RPBE 3%."], "members": [{"member": "Hf₀.₅Zr₀.₅O₂ in hafnia's polar orthorhombic form, with Hf and Zr in alternate (001) planes", "note": "In r²SCAN it lies 102% above the host's phonon bands. The light atom with the largest share is H (99%), which is nearest to Zr at 1.99 Å and Hf at 2.01 Å.", "r²SCAN": 1586.0, "HSE06": 1573.0, "PBEsol": 1506.0, "RPBE": 1583.0}, {"member": "hafnon, HfSiO₄", "note": "In r²SCAN it lies 54% above the host's phonon bands. The light atom with the largest share is H (99%), which is nearest to Hf at 1.86 Å and Si at 1.99 Å.", "r²SCAN": 1723.0, "HSE06": 1754.0, "PBEsol": 1649.0, "RPBE": 1668.0}, {"member": "monoclinic HfO₂", "note": "In r²SCAN it lies 83% above the host's phonon bands. The light atom with the largest share is H (99%), which is nearest to Hf at 1.95 Å and Hf at 2.05 Å.", "r²SCAN": 1504.0, "HSE06": 1494.0, "PBEsol": 1445.0, "RPBE": 1488.0}, {"member": "orthorhombic Si₂N₂O", "note": "In r²SCAN it lies 51% above the host's phonon bands. The light atom with the largest share is H (98%), which is nearest to Si at 1.56 Å.", "r²SCAN": 1823.0, "HSE06": 1831.0, "PBEsol": 1723.0, "RPBE": 1824.0}, {"member": "zircon, ZrSiO₄", "note": "In r²SCAN it lies 50% above the host's phonon bands. The light atom with the largest share is H (99%), which is nearest to Zr at 1.88 Å and Si at 1.98 Å.", "r²SCAN": 1659.0, "HSE06": 1691.0, "PBEsol": 1588.0, "RPBE": 1614.0}], "agreement": {"margin": 10.0, "all methods": {"on_each_member's_sign": {"agree": 5, "disagree": 0}, "on_each_pair's_order": {"agree": 10, "disagree": 0}}, "HSE06 against r²SCAN": {"on_each_member's_sign": {"agree": 5, "disagree": 0}, "on_each_pair's_order": {"agree": 10, "disagree": 0}, "mean_difference": 9.6, "mean_absolute_difference_as_percent_of_the_mean_size": 1.1, "mean_absolute_difference_in_changes_between_members_as_percent_of_their_mean_size": 16.9}, "PBEsol against r²SCAN": {"on_each_member's_sign": {"agree": 5, "disagree": 0}, "on_each_pair's_order": {"agree": 10, "disagree": 0}, "mean_difference": -76.8, "mean_absolute_difference_as_percent_of_the_mean_size": 4.6, "mean_absolute_difference_in_changes_between_members_as_percent_of_their_mean_size": 11.7}, "RPBE against r²SCAN": {"on_each_member's_sign": {"agree": 5, "disagree": 0}, "on_each_pair's_order": {"agree": 10, "disagree": 0}, "mean_difference": -23.6, "mean_absolute_difference_as_percent_of_the_mean_size": 1.4, "mean_absolute_difference_in_changes_between_members_as_percent_of_their_mean_size": 19.9}}}]}